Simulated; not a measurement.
{"reaction": "Si(CH3)3(N(CH3)2) + CH3 → Si(CH2)(CH3)2(N(CH3)2) + CH4", "what": "Abstraction in the gas: CH3 takes H from C.", "about": "One reaction of two uncharged molecules in the gas. The first is a precursor for atomic layer or chemical vapour deposition, a fragment of one or the product of its earlier exchanges, and the other a co-reactant, etchant, by-product or radical that it may meet. Such reactions run where doses overlap, and are only analogues of those on a surface. The reaction was listed by rule, so the same pair may react faster in another way, and its molecules may never have been made. Each is taken as a monomer, though some, such as BH3 and many of Al's, dimerise. Formulas show which atoms are joined, and no multiple bonds.", "method": {"program": "PySCF 2.15.1, in Gaussian basis sets with density fitting. Elements beyond Kr have scalar-relativistic core potentials, and lighter ones no relativity.", "search": "The learned potential OrbMol-v2 searched each molecule's shapes, conformers and spins. It sought the path from random guesses with the bonds half made, and by drawing the free molecules together, and followed each saddle down on both sides. Isomers of one complex are taken to interconvert freely.", "structures": "The lowest few forms of each molecule and the lowest path's saddles were relaxed in ωB97X-D3(BJ), in def2-TZVP with def2-SVP on C and H. So were that path's intermediates, and the reactants' complex and the deepest one where the potential binds them by over 34 kJ/mol, in one whole spin. That functional also gave the harmonic vibrations (by finite differences), the dipoles, the Mayer bond orders and the Hirshfeld charges, whose free atoms are spherical, spin-restricted Hartree–Fock ones.", "energies": "Single points on those structures in def2-TZVPD, with no counterpoise correction. ωB97M-V is the main method, and each molecule has the spin that is lowest in it. Open shells are unrestricted, and so is a singlet saddle, pair's complex or molecule with a partly filled d shell, where ωB97X-D3(BJ) finds that lower. Those states were tested for stability only in that functional, from which the others start. The d⁰ molecules of Cr, Ru and Os were tested too, unless a doubt says otherwise, but are taken as open shells only where all four functionals prefer that by 8 kJ/mol or more, since exact exchange favours it. Other singlet molecules are restricted and untested. r²SCAN has no exact exchange, and usually puts barriers too low. Spin–orbit coupling is left out, but for the levels of free O, OH and halogen atoms, which are from separate first-order PBE0 runs in our DFT code.", "CCSD(T)": "On restricted Hartree–Fock orbitals with a frozen core, in def2-TZVPP, plus MP2's change on going to def2-QZVPP. It isn't extrapolated to a complete basis. Transition metals' outer s and p shells, and the d shells of Ga to Br and In to I, are correlated in these valence bases with no counterpoise correction, which overbinds their saddles and complexes (by up to 26 kJ/mol, or 39%, in a few tests in MP2).", "thermal_terms": "Ideal gases at 1 bar, of rigid rotors with unscaled harmonic vibrations, each in one conformer. The entropy of modes under about 100 cm⁻¹ is damped by Grimme's formula. All the methods share these terms.", "rates": "Transition-state theory from the free reactants over each saddle, with Eckart's tunnelling. That is in series with their meeting, as hard spheres 5 Å across, and with the products' parting, by detailed balance with such a meeting (or for a single product, with its falling apart at kT/h). They're forward rates, in the limit of high pressure, with any complex in a steady state. An error of 10 kJ/mol changes one eightfold at 300 °C. The shared entropies' error can be tenfold too, and isn't in the spread."}, "known_errors": ["Against measurements on small molecules, ωB97M-V missed three of our five marks. Its reaction enthalpies are off by 7 kJ/mol on average (8%) in 27 cases with no transition metal, which passed, and by 20 (24%) in 14 with one, which missed. Its 16 rates of abstraction are off threefold on average, which passed. Its 12 other rates are off twentyfold, and their changes between like cases by 106%, which missed. The worst are its only two of transition metals: Ti(NMe2)4 with NH3 is ten million times too slow, for no known reason, and Fe(CO)4 with H2, which changes spin, 20,000 times too fast. Its 20 activation energies are off by 7 kJ/mol (42%), which missed. In that order CCSD(T), which lacks that Ti case, is off by 6%, 16%, elevenfold, eightfold and 21%. Four more cases have no calculated rate. Nearly all the rates are of silanes and germanes, and none is of Mo, W, Ru, Rh or Ir, nor of an exchange between centres, a silylation, an addition to an oxo or a transfer of O.", "In 47 random cases with a rate, most of them small, a separate search from other random starts gave one over ten times higher in 1 (2%), by 300,000 times, and over ten times lower in 2.", "DFT refines only the potential's lowest saddle for a stage, unless that fails. "], "molecules": {"Si(CH3)3(N(CH3)2)": {"spin": "singlet", "reacting_bonds": ["C–H 1.10 Å, order 0.92"], "charges_e": ["C -0.24"], "dipole_D": 0.31, "symmetry_number": 1}, "CH3": {"spin": "doublet", "dipole_D": 0.0, "symmetry_number": 6}, "Si(CH2)(CH3)2(N(CH3)2)": {"spin": "doublet", "dipole_D": 0.34, "symmetry_number": 1}, "CH4": {"spin": "singlet", "reacting_bonds": ["C–H 1.10 Å, order 1.00"], "dipole_D": 0.0, "symmetry_number": 12}}, "reaction_enthalpy_at_298_K_kJ_mol": {"ωB97M-V": -15.1, "PW6B95-D3(BJ)": -19.2, "PBE0-D3(BJ)": -16.3, "r²SCAN-D4": -16.6, "CCSD(T)": -15.2, "range": "4.1 kJ/mol, 25% of their mean size", "signs": "agree"}, "of_which_zero_point_kJ_mol": 4.1, "reaction_entropy_at_298_K_J_mol_K": -1.6, "ωB97M-V_reaction_free_energy_at_1_bar_kJ_mol": {"100 °C": -14.3, "200 °C": -13.7, "300 °C": -13.1, "400 °C": -12.3}, "paths": [{"whole_spin": "doublet", "tries": 200, "path": "The lowest found. A lower one may exist.", "stages": [{"saddle_between": "the reactants' complex and the products' complex, by descents on the potential, whose saddle is like this one", "imaginary_mode_cm-1": "1801i", "enthalpy_over_the_free_reactants_at_298_K_kJ_mol": {"ωB97M-V": 50.2, "PW6B95-D3(BJ)": 39.6, "PBE0-D3(BJ)": 34.8, "r²SCAN-D4": 34.6, "range": "15.6 kJ/mol, 39% of their mean size", "signs": "agree"}, "of_which_zero_point_kJ_mol": -2.4, "entropy_at_298_K_J_mol_K": -131.2, "parting": ["C–H 1.31 Å, order 0.52"], "forming": ["C–H 1.38 Å, order 0.51"], "charge_on_the_first_reactants_atoms_e": 0.01, "spin_on_them": 0.49, "structure_Å": "C 0.00 0.00 0.00; H 0.65 0.72 0.52; H 0.49 -0.27 -0.96; H -0.04 -0.92 0.62; N -1.33 0.55 -0.18; C -2.23 -0.39 -0.82; H -2.32 -1.31 -0.22; H -3.24 0.04 -0.91; H -1.90 -0.68 -1.84; Si -1.52 2.25 -0.48; C -3.32 2.70 -0.29; H -3.43 3.80 -0.31; H -3.94 2.30 -1.11; H -3.73 2.34 0.66; C -0.48 3.20 0.76; H 0.60 3.08 0.59; H -0.71 4.27 0.69; H -0.71 2.87 1.79; C -0.98 2.77 -2.19; H -1.54 2.33 -3.03; H -1.26 4.05 -2.28; H 0.10 2.73 -2.40; C -1.57 5.39 -2.41; H -1.29 5.84 -1.45; H -0.96 5.75 -3.25; H -2.64 5.41 -2.61"}]}], "rates": {"°C": [100, 200, 300, 400], "log10_rate_constant_cm3_per_molecule_and_s": {"ωB97M-V": [-19.3, -18.2, -17.4, -16.7], "PW6B95-D3(BJ)": [-17.9, -17.0, -16.4, -15.9], "PBE0-D3(BJ)": [-17.3, -16.5, -16.0, -15.5], "r²SCAN-D4": [-17.2, -16.5, -16.0, -15.5], "range": [2.1, 1.7, 1.4, 1.2]}, "ωB97M-V_log10_chance_per_collision": [-10.1, -9.0, -8.2, -7.6], "ωB97M-V_limited_at_300_°C_by": "a saddle", "ωB97M-V_tunnelling_factor_at_the_highest_saddle": [12.0, 4.2, 2.6, 2.0]}, "run_times": ["search over shapes, conformers and spins, with the learned potential OrbMol-v2, 4 runs (4 to 22 atoms): 9 to 75 s each on 4 vCPUs (AMD EPYC, Intel Xeon).", "ωB97X-D3(BJ) relaxations and vibrations, and single points in four functionals, in PySCF, 2 runs (21 to 22 atoms): 660 to 1,095 s each on 8 vCPUs (AMD EPYC).", "ωB97X-D3(BJ) relaxations and vibrations, and single points in four functionals, in PySCF, 2 runs (4 to 5 atoms): 15 to 17 s each on 4 vCPUs (AMD EPYC).", "search for a reaction's path, with the learned potential OrbMol-v2, 2 runs (26 atoms): 881 to 882 s each on 16 vCPUs (AMD EPYC).", "ωB97X-D3(BJ) saddle search and vibrations, and single points in four functionals, in PySCF (26 atoms): 2,126 s on 8 vCPUs (AMD EPYC).", "CCSD(T) in a triple-zeta basis, and MP2 in that and a quadruple-zeta one, in PySCF, 2 runs (21 to 22 atoms): 2,165 to 10,765 s each on 32 vCPUs (AMD EPYC).", "CCSD(T) in a triple-zeta basis, and MP2 in that and a quadruple-zeta one, in PySCF, 2 runs (4 to 5 atoms): 7 to 11 s each on 4 vCPUs (AMD EPYC)."]}